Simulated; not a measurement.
{"material": "P-4m2 HgCdTe₂(100) [zincblende (110)] on F-43m ZnSe(110)", "family": "junctions of semiconductors and insulators", "design": {"substrate": "ZnSe", "film": "HgCdTe2", "fit": 1}, "method": "One abrupt interface between two stoichiometric slabs in vacuum, at 0 K, with the film strained to the substrate. Indices are on the axes of each space group's standard setting. Each crystal was relaxed beforehand in r²SCAN+rVV10 in VASP. The learned potential PET-MAD ranked its faces and endings, and with D3 chose the arrangement, and but for magnetic metals and some other magnets set the film's thinning and inner displacements and each slab's far face, which DFT holds as they are. r²SCAN+rVV10 in our DFT code (PAW, 480 eV, dipole correction) relaxed up to 6 Å on each side of the interface, and the same atoms of each slab alone, for up to three pairs of endings. The values are those of the pair with the highest work of separation less the cost of its two cuts, which is the potential's less what the bare slabs gain in DFT. Band edges are those of the unstrained bulk crystals in HSE06, plus any spin–orbit shift from r²SCAN in VASP, lined up by the atoms' potentials in each slab's middle, and followed to the interface along any field there.", "check_against_measurements": {"summary": "The valence offsets were compared with published measurements on 103 pairs, whatever face was measured, and the conduction offsets on 40, many of them derived from measured gaps. They were 0.91 and 0.93 eV off (root mean square). Half of the valence offsets were within 0.38 eV, but 19 missed by over 1 eV, and the worst by 3.9 eV. Sorted afterwards, those with a face that is said to be made neutral by a partly filled plane, or with a warning of a field, did no better than predicting no change, and those with a gap of over 6 eV were about 1.2 eV off. The work and the dipole are unchecked. About a fifth of the library was added after this comparison: most of its magnets, ordered alloys and semimetals, every crystal of over 24 atoms, and those with Pr, Nd or a noble gas.", "properties": {"valence offset": {"bar": "missed, with a mean error in a change of 0.92 eV, against a bar of 0.35 and 1.76 for predicting no change", "least_change_taken_as_resolved": "0.95 eV"}, "conduction offset": {"bar": "missed, with a mean error in a change of 0.70 eV, against a bar of 0.35 and 1.42 for predicting no change", "least_change_taken_as_resolved": "0.95 eV"}}}, "known_limit": "Our DFT code often warns that a k-mesh, which is shifted off Γ, lacks the crystal's symmetry. For 107 bulk crystals with that warning, the HSE06 gaps were within 0.1 eV of VASP's. Its effect on the slabs is untested.", "warnings": ["Spin–orbit coupling may close or invert HgCdTe₂'s gap, which these edges don't allow for, so they may be out by a few tenths of an eV.", "Under this face, HgCdTe₂'s ordered cell has planes with unlike shares of Hg and Cd, where a random alloy's are alike. So its bare levels and the values belong to this ordering and ending, and needn't be the alloy's.", "HgCdTe₂ is a small ordered cell, which stands for a crystal whose mixed atoms are usually disordered. Its gap and band edges may differ from a random one's by a few tenths of an eV.", "Nothing tests how far the two crystals would react in time, or whether this interface could be grown. Other faces, endings or oxygen contents can give very different values."], "substrate": {"formula": "ZnSe", "space_group": "F-43m", "lattice_lengths_A": [5.645, 5.645, 5.645], "face": "(110)", "cells_in_the_ending": 1, "outer_planes_before_relaxing": "ZnSe, ZnSe at 2.0 Å", "on_the_relaxed_bare_face": "each element's outermost atom lies at a depth of 0.0 Å for Se and 0.6 Å for Zn", "hse06_gap_eV": 2.34, "r2scan_rvv10_gap_without_spin_orbit_coupling_eV": 1.87, "spin_orbit_coupling_included": true, "bare_ionisation_energy_eV": 6.18, "bare_electron_affinity_eV": 3.84}, "film": {"formula": "HgCdTe2", "space_group": "P-4m2", "lattice_lengths_A": [4.609, 4.609, 6.555], "face": "(100)", "cells_in_the_ending": 1, "outer_planes_before_relaxing": "CdTe, HgTe at 2.3 Å", "on_the_relaxed_bare_face": "each element's outermost atom lies at a depth of 0.0 Å for Te, 0.8 Å for Cd and 2.4 Å for Hg", "note": "The lattice lengths are the unstrained crystal's, and the bare levels the strained film's.", "hse06_gap_eV": 0.43, "r2scan_rvv10_gap_without_spin_orbit_coupling_eV": 0.29, "spin_orbit_coupling_included": true, "bare_ionisation_energy_eV": 5.1, "bare_electron_affinity_eV": 4.67}, "fit": "3 cells of HgCdTe₂(100) on 4 of ZnSe(110), with [011] along [1-10], in 90.1 Å² and 140 atoms; the film is strained by +0.0% and −0.6% in the plane and +0.4% along its normal", "values": {"valence_offset_eV": 0.79, "conduction_offset_eV": -1.12, "work_of_separation_J_per_m2": 0.16, "shortest_distance_across_A": 2.73, "interface_dipole_eV": -0.29, "alignment": "straddling (type I), with the lower conduction edge in HgCdTe₂ and the higher valence edge in HgCdTe₂"}, "standard_errors": {"valence_offset_eV": 0.02, "conduction_offset_eV": 0.02, "interface_dipole_eV": 0.07, "shortest_distance_across_A": 0.33}, "definitions": {"valence_offset_eV": "The film's valence edge less the substrate's.", "conduction_offset_eV": "The film's conduction edge less the substrate's.", "work_of_separation_J_per_m2": "The energy to part the interface into two relaxed slabs, with the film still strained.", "shortest_distance_across_A": "The shortest distance between an atom of the substrate and one of the film.", "interface_dipole_eV": "How far joining raises the film's levels against the substrate's, from where a common vacuum level puts them.", "standard_errors": "Rough allowances for tied endings, a field in a slab, charge in r²SCAN's bands or a semimetal's gap on the k-mesh. They aren't statistical, and leave out the method's own error."}, "search": ["the learned potential PET-MAD, with D3's dispersion, relaxed 32 placings of 2 pairs of endings, and has a work of separation of 0.21 J/m² for this one", "ZnSe ends, before relaxing and in one cell of its face, in ZnSe, ZnSe at 2.0 Å", "HgCdTe₂ ends, before relaxing and in one cell of its face, in CdTe, HgTe at 2.3 Å", "HgCdTe₂'s indices are on its ordered cell's axes, and its (100) is the (110) face of its parent zincblende"], "other_endings": ["in the same DFT with HgCdTe₂ ending in HgTe, CdTe at 2.3 Å, which ranks 0.01 J/m² behind: valence offset +0.82 eV, conduction offset −1.09 eV, dipole −0.14 eV and work of separation 0.16 J/m², with a bare ionisation energy of 5.21 eV for HgCdTe₂ and Te–Zn nearest across (its joined cell's furthest atom, of Hg, moved 0.80 Å)", "another pair of endings ties with the first, in this ranking or in the potential's alone, so its values could have come first"], "bonding": "shortest distance across 2.73 Å (Te–Zn, the film's atom first); contacts within 1.17 times their covalent radii and 0.7 Å of both atoms' shortest: Te–Zn 2.2 per nm² at 2.73–2.74 Å, Cd–Se 2.2 per nm² at 2.86–2.87 Å", "structure": {"cell_A": [[7.983, 0.0, 0.0], [0.0, 11.289, 0.0], [0.0, 0.0, 56.0]], "symbols": "Zn Se Zn Se Zn Se Zn Se Zn Se Zn Se Zn Se Zn Se Zn Se Zn Se Zn Se Zn Se Zn Se Zn Se Zn Se Zn Se Zn Se Zn Se Zn Se Zn Se Zn Se Zn Se Zn Se Zn Se Zn Se Zn Se Zn Se Zn Se Zn Se Zn Se Zn Se Zn Se Zn Se Zn Se Zn Se Zn Se Zn Se Zn Se Zn Se Zn Se Hg Te Cd Te Hg Te Cd Te Hg Te Cd Te Hg Te Cd Te Hg Te Cd Te Hg Te Cd Te Hg Te Cd Te Hg Te Cd Te Hg Te Cd Te Hg Te Cd Te Hg Te Cd Te Hg Te Cd Te Hg Te Cd Te Hg Te Cd Te Hg Te Cd Te", "substrate_atoms": 80, "positions_from_the_learned_potential_A": [[1.99, 3.24, 7.74], [3.99, 4.36, 7.11], [0.0, 11.28, 9.18], [2.0, 1.41, 9.28], [2.0, 2.83, 11.28], [0.0, 4.25, 11.23], [0.0, 0.0, 13.25], [2.0, 1.41, 13.25], [2.0, 2.82, 15.24], [0.0, 4.23, 15.24], [0.0, 0.0, 17.24], [2.0, 1.41, 17.24], [2.0, 2.82, 19.23], [0.0, 4.23, 19.23], [7.95, 11.25, 21.28], [1.98, 1.36, 21.17], [2.08, 2.86, 23.05], [0.03, 4.16, 23.14], [0.06, 0.27, 25.33], [2.12, 1.56, 25.07], [1.99, 8.88, 7.74], [3.99, 10.0, 7.11], [0.0, 5.63, 9.18], [2.0, 7.05, 9.28], [2.0, 8.48, 11.28], [0.0, 9.9, 11.23], [0.0, 5.64, 13.25], [2.0, 7.06, 13.25], [2.0, 8.47, 15.24], [0.0, 9.88, 15.24], [0.0, 5.64, 17.24], [2.0, 7.06, 17.24], [2.0, 8.47, 19.23], [0.0, 9.88, 19.23], [0.01, 5.66, 21.19], [1.99, 7.1, 21.3], [1.91, 8.5, 23.34], [7.94, 9.95, 23.39], [7.97, 5.95, 24.68], [1.9, 7.17, 25.44], [5.98, 3.24, 7.74], [7.98, 4.36, 7.11], [3.99, 11.28, 9.18], [5.99, 1.41, 9.28], [5.99, 2.83, 11.28], [3.99, 4.25, 11.23], [3.99, 0.0, 13.25], [5.99, 1.41, 13.25], [5.99, 2.82, 15.24], [3.99, 4.23, 15.24], [3.99, 0.0, 17.24], [5.99, 1.41, 17.24], [5.99, 2.82, 19.23], [3.99, 4.23, 19.23], [4.0, 11.28, 21.2], [5.98, 1.42, 21.27], [5.97, 2.8, 23.33], [4.0, 4.28, 23.22], [4.13, 0.37, 24.62], [5.98, 1.57, 25.44], [5.98, 8.88, 7.74], [7.98, 10.0, 7.11], [3.99, 5.63, 9.18], [5.99, 7.05, 9.28], [5.99, 8.48, 11.28], [3.99, 9.9, 11.23], [3.99, 5.64, 13.25], [5.99, 7.06, 13.25], [5.99, 8.47, 15.24], [3.99, 9.88, 15.24], [3.99, 5.64, 17.24], [5.99, 7.06, 17.24], [5.99, 8.47, 19.23], [3.99, 9.88, 19.23], [4.0, 5.68, 21.22], [6.01, 7.07, 21.19], [6.01, 8.44, 23.2], [3.99, 9.81, 23.18], [3.82, 5.58, 25.29], [5.88, 6.92, 25.06], [7.26, 1.49, 48.09], [4.86, 0.37, 48.89], [3.71, 1.17, 46.44], [1.04, 0.24, 46.34], [7.65, 1.21, 44.06], [4.97, 0.28, 44.05], [3.64, 1.19, 41.74], [0.98, 0.25, 41.74], [7.65, 1.21, 39.43], [4.97, 0.28, 39.42], [3.64, 1.19, 37.11], [0.98, 0.25, 37.11], [7.65, 1.21, 34.8], [4.97, 0.28, 34.79], [3.64, 1.19, 32.48], [0.98, 0.25, 32.48], [7.54, 0.98, 30.14], [4.78, 0.48, 29.99], [3.21, 1.51, 27.75], [0.87, 11.16, 27.88], [1.94, 5.25, 48.09], [7.52, 4.13, 48.89], [6.38, 4.93, 46.44], [3.7, 4.01, 46.34], [2.32, 4.97, 44.06], [7.63, 4.04, 44.05], [6.3, 4.95, 41.74], [3.64, 4.01, 41.74], [2.32, 4.97, 39.43], [7.63, 4.04, 39.42], [6.3, 4.95, 37.11], [3.64, 4.01, 37.11], [2.32, 4.97, 34.8], [7.63, 4.04, 34.79], [6.3, 4.95, 32.48], [3.64, 4.01, 32.48], [2.33, 5.05, 30.19], [7.72, 3.89, 30.23], [6.04, 5.33, 28.6], [3.63, 4.29, 27.66], [4.6, 9.02, 48.09], [2.2, 7.9, 48.89], [1.05, 8.7, 46.44], [6.36, 7.77, 46.34], [4.98, 8.74, 44.06], [2.31, 7.81, 44.05], [0.98, 8.71, 41.74], [6.3, 7.77, 41.74], [4.98, 8.74, 39.43], [2.31, 7.81, 39.42], [0.98, 8.71, 37.11], [6.3, 7.77, 37.11], [4.98, 8.74, 34.8], [2.31, 7.81, 34.79], [0.98, 8.71, 32.48], [6.3, 7.77, 32.48], [5.06, 9.0, 30.31], [2.39, 7.83, 30.2], [0.95, 8.3, 27.86], [6.16, 8.0, 27.98]], "relaxed_positions_A": [[1.99, 3.24, 7.74], [3.99, 4.36, 7.11], [0.0, 11.28, 9.18], [2.0, 1.41, 9.28], [2.0, 2.83, 11.28], [0.0, 4.25, 11.23], [0.0, 0.0, 13.25], [2.0, 1.41, 13.25], [2.0, 2.82, 15.24], [0.0, 4.23, 15.24], [0.0, 0.0, 17.24], [2.0, 1.41, 17.24], [2.0, 2.82, 19.23], [0.0, 4.23, 19.23], [7.94, 11.24, 21.29], [1.98, 1.34, 21.16], [2.09, 2.83, 23.06], [0.04, 4.14, 23.13], [0.06, 0.28, 25.33], [2.14, 1.54, 25.09], [1.99, 8.88, 7.74], [3.99, 10.0, 7.11], [0.0, 5.63, 9.18], [2.0, 7.05, 9.28], [2.0, 8.48, 11.28], [0.0, 9.9, 11.23], [0.0, 5.64, 13.25], [2.0, 7.06, 13.25], [2.0, 8.47, 15.24], [0.0, 9.88, 15.24], [0.0, 5.64, 17.24], [2.0, 7.06, 17.24], [2.0, 8.47, 19.23], [0.0, 9.88, 19.23], [0.02, 5.66, 21.2], [1.99, 7.1, 21.3], [1.92, 8.5, 23.36], [7.94, 9.94, 23.4], [7.99, 5.93, 24.68], [1.9, 7.16, 25.46], [5.98, 3.24, 7.74], [7.98, 4.36, 7.11], [3.99, 11.28, 9.18], [5.99, 1.41, 9.28], [5.99, 2.83, 11.28], [3.99, 4.25, 11.23], [3.99, 0.0, 13.25], [5.99, 1.41, 13.25], [5.99, 2.82, 15.24], [3.99, 4.23, 15.24], [3.99, 0.0, 17.24], [5.99, 1.41, 17.24], [5.99, 2.82, 19.23], [3.99, 4.23, 19.23], [4.0, 11.28, 21.21], [5.98, 1.42, 21.27], [5.97, 2.8, 23.33], [4.0, 4.27, 23.2], [4.16, 0.36, 24.64], [6.0, 1.58, 25.45], [5.98, 8.88, 7.74], [7.98, 10.0, 7.11], [3.99, 5.63, 9.18], [5.99, 7.05, 9.28], [5.99, 8.48, 11.28], [3.99, 9.9, 11.23], [3.99, 5.64, 13.25], [5.99, 7.06, 13.25], [5.99, 8.47, 15.24], [3.99, 9.88, 15.24], [3.99, 5.64, 17.24], [5.99, 7.06, 17.24], [5.99, 8.47, 19.23], [3.99, 9.88, 19.23], [4.0, 5.69, 21.22], [6.01, 7.06, 21.19], [6.02, 8.42, 23.22], [4.0, 9.8, 23.19], [3.83, 5.59, 25.27], [5.89, 6.87, 25.04], [7.24, 1.51, 48.11], [4.84, 0.38, 48.91], [3.7, 1.19, 46.45], [1.02, 0.26, 46.36], [7.63, 1.23, 44.07], [4.95, 0.3, 44.07], [3.62, 1.2, 41.75], [0.96, 0.26, 41.76], [7.63, 1.23, 39.44], [4.95, 0.3, 39.44], [3.62, 1.2, 37.12], [0.96, 0.26, 37.13], [7.63, 1.23, 34.82], [4.95, 0.3, 34.81], [3.62, 1.2, 32.5], [0.96, 0.26, 32.5], [7.51, 0.99, 30.16], [4.74, 0.54, 30.01], [3.13, 1.56, 27.77], [0.86, 11.17, 27.91], [1.92, 5.27, 48.11], [7.5, 4.15, 48.91], [6.36, 4.95, 46.45], [3.68, 4.02, 46.36], [2.3, 4.99, 44.07], [7.61, 4.06, 44.07], [6.28, 4.97, 41.75], [3.62, 4.02, 41.76], [2.3, 4.99, 39.44], [7.61, 4.06, 39.44], [6.28, 4.97, 37.12], [3.62, 4.02, 37.13], [2.3, 4.99, 34.82], [7.61, 4.06, 34.81], [6.28, 4.97, 32.5], [3.62, 4.02, 32.5], [2.31, 5.1, 30.21], [7.7, 3.93, 30.22], [6.01, 5.42, 28.62], [3.62, 4.32, 27.68], [4.58, 9.03, 48.11], [2.18, 7.91, 48.91], [1.03, 8.71, 46.45], [6.34, 7.79, 46.36], [4.97, 8.75, 44.07], [2.29, 7.82, 44.07], [0.96, 8.73, 41.75], [6.28, 7.79, 41.76], [4.97, 8.75, 39.44], [2.29, 7.82, 39.44], [0.96, 8.73, 37.12], [6.28, 7.79, 37.13], [4.97, 8.75, 34.82], [2.29, 7.82, 34.81], [0.96, 8.73, 32.5], [6.28, 7.79, 32.5], [5.14, 9.07, 30.31], [2.43, 7.87, 30.24], [0.95, 8.3, 27.91], [6.14, 8.08, 27.98]], "largest_force_eV_per_A": 0.023}, "run_times": ["structure search with the learned potential PET-MAD and D3 (140 atoms): 210 s on 16 vCPUs (AMD EPYC).", "r²SCAN+rVV10 potentials and edges of a bulk crystal in our DFT code, 2 runs (2 to 4 atoms): 4 to 5 s each on 16 vCPUs (AMD EPYC, Intel Xeon).", "HSE06 band edges of a bulk crystal in our DFT code, 2 runs (2 to 4 atoms): 6 to 8 s each on 16 vCPUs (AMD EPYC).", "r²SCAN+rVV10 relaxation of a slab in our DFT code, 5 runs (60 to 140 atoms): 41 to 750 s each on 16 vCPUs (Intel Xeon).", "r²SCAN+rVV10 single point of a slab in our DFT code, 5 runs (60 to 140 atoms): 98 to 617 s each on 16 vCPUs (AMD EPYC, Intel Xeon)."]}